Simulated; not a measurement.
{"formula": "CdAt3", "space_group": "C2", "property": "electric field gradients and quadrupole couplings", "method": {"name": "r²SCAN+rVV10", "program": "dft", "known_error": "In our tests on 74 crystals, 83 quadrupole couplings of various elements lay typically 10% from the measured ones, and within 25% four times in five, though small ones can be far off."}, "notes": ["The gradients are for atoms at rest. Vzz is the tensor's principal value of largest size. A site's number counts its element's sites in the structure's order.", "Spin–orbit coupling is left out, which can move the gradients at and beside At. In our tests it moved some heavy elements' by next to nothing, and Bi's in Bi₂Se₃ by over half.", "The remaining notes are on the crystal's structure and ground state.", "Nearly all the compounds of At from which the hull is built are copies of like elements' compounds, so a missing competing phase is likelier than usual.", "Spin–orbit coupling, left out unless a result names it, is strong in At. In our r²SCAN tests it raised four astatides' formation energies by 0.2 eV per At atom, lowered KAtF₄'s by as much, and narrowed the astatides' gaps by up to 0.9 eV.", "The gap in r²SCAN+rVV10 is typically 20 to 30% too narrow, by our tests.", "With spin–orbit coupling a gap in r²SCAN+rVV10 is usually too narrow, so it needn't be nearer the real one than the gap without."], "structure": {"cell": {"a": 12.79, "b": 7.047, "c": 8.803, "beta": 117.65}, "sites": [["Cd", "4c", 0.1855, 0, 0.0818], ["At", "2a", 0, 0.724, 0], ["At", "2b", 0, 0.7497, 0.5], ["At", "4c", 0.1115, 0.2496, 0.7885], ["At", "4c", 0.2287, 0.2593, 0.3622]], "relaxed_in": "r²SCAN+rVV10", "starting_structure": "a guess, made by putting other elements into another crystal's structure, with its cell estimated from like compounds, by learned potentials and a fit to DFT's volumes"}, "values": {"sites": {"Cd": {"Vzz_1e21_V_per_m2": 3.89, "asymmetry": 0.58}, "At1": {"Vzz_1e21_V_per_m2": -90.4, "asymmetry": 0.06, "Vzz_axis": "at 90° to its shortest bond (to Cd)"}, "At2": {"Vzz_1e21_V_per_m2": 309, "asymmetry": 0.02, "Vzz_axis": "towards a neighbouring At"}, "At3": {"Vzz_1e21_V_per_m2": -86.4, "asymmetry": 0.28, "Vzz_axis": "at 87° to its shortest bond (to Cd)"}, "At4": {"Vzz_1e21_V_per_m2": -119, "asymmetry": 0.78, "Vzz_axis": "at 89° to its shortest bond (to Cd)"}}}, "ground_state": {"method": "r²SCAN+rVV10", "program": "dft", "energy_above_hull_meV_per_atom": 26, "magnetic_order": "none"}, "notes_on_the_results": {"notes": ["By Löwdin's projections, At1's p orbital along the axis of Vzz holds 1.98 electrons, and the two across it 1.76 each on average; At2's p orbital along the axis of Vzz holds 1.07 electrons, and the two across it 1.97 each on average; At4's p orbital along the axis of Vzz holds 1.98 electrons, and the two across it 1.63 each on average. These counts move charge from anions to cations, so they compare only between sites with like neighbours, and to about 0.03 electron. In our tests such counts followed large changes of a gradient, but not always those of about 10%.", "We haven't compared a gradient at At1, At2, At3 and At4 with measurement, so the known error doesn't cover it."]}, "run_times": {"this_property": ["r²SCAN+rVV10 single point with electric field gradients (8 atoms, 120 k-points): 42 s on 4 vCPUs (AMD EPYC).", "r²SCAN+rVV10 single point (8 atoms, 120 k-points): 48 s on 4 vCPUs (AMD EPYC).", "Together these used 6.0 vCPU-minutes."]}}